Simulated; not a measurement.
{"formula": "Li2ZnN2H2", "space_group": "Pbcn", "property": "Bader charges", "method": {"name": "r²SCAN, with Bader's analysis of the density", "program": "our DFT code", "known_error": "In our tests on over 100 crystals, our DFT code's and VASP's mean charges of an element differed by 0.01 e in the median, and by about 0.3 e at most, in perchlorates, where our DFT code's match a calculation with all the electrons."}, "notes": ["A Bader charge is not an oxidation state: in a salt it's usually smaller, and in an alloy it also counts how the atoms share the space.", "Our own script averages the atoms' charges, and gives any maximum of the density on a bond between two like atoms of a non-metal or metalloid to those atoms.", "The remaining notes are on the crystal's structure and ground state.", "The gap in r²SCAN is typically 20 to 30% too narrow, by our tests."], "structure": {"cell": {"a": 4.942, "b": 9.539, "c": 5.039}, "sites": [["Li", "4c", 0, 0.0058, 0.25], ["Li", "4c", 0, 0.25, 0.25], ["Zn", "4c", 0, 0.7366, 0.25], ["N", "8d", 0.2314, 0.1377, 0.0049], ["H", "8d", 0.1546, 0.4413, 0.4247]], "relaxed_in": "r²SCAN", "starting_structure": "a guess, made by putting other elements into another crystal's structure, and relaxing or resizing it with learned potentials"}, "values": {"mean_charges_e": {"Li": 0.87, "Zn": 1.0, "N": -1.66, "H": 0.29}, "mean_basin_volumes_Å3": {"Li": 3.0, "Zn": 12.1, "N": 16.7, "H": 3.9}}, "ground_state": {"method": "r²SCAN", "program": "our DFT code", "energy_above_hull_meV_per_atom": 0, "magnetic_order": "none"}, "run_times": {"this_property": ["Our DFT code, r²SCAN single point with Bader charges (28 atoms, 180 k-points): 7 s on 16 vCPUs (AMD EPYC)."]}}